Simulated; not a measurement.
{"property": "cleavage with guests", "host": "CoSi2", "host_structure": "fluorite-type", "plane": "(1 1 1)", "guest": "W on Co sites", "coverage": "2.05 per nm², which is 1 in 4 of the plane's own cells", "series": ["The cleavage of fluorite-type CoSi2 on (1 1 1), with guests on Co sites, 1 in 4 cells", "The cleavage of fluorite-type CoSi2 on (1 1 1), with W on Co sites"], "definition": "The guests lie in an ordered sheet at the cut. The work of separation is the energy to part the crystal at a cut, per unit area, and so is the sum of the two new faces' energies. The rigid one moves the two sides apart with no atom relaxed, and the traction is its slope with the opening. The relaxed work's change for each guest is the guest's energy on the new face less that in the crystal, which is the segregation energy in Rice and Wang's theory of embrittlement. A negative one weakens the crystal. The number of guests is fixed, as in a fast fracture, and every cell is neutral. The relaxed work takes them from their lowest form in the crystal to their lowest on a face, and the rigid one parts the crystal as it has relaxed around them. The rigid values are those of one cut. The cut one layer further along, or one that leaves the guests on the other half, can be weaker. Other defects of the same atoms in the crystal, such as an interstitial guest beside a vacancy, weren't searched, and may be lower. The z axis is the plane's normal, so a slab's upper face is (1 1 1).", "method": "r²SCAN in VASP 6.6.1 (a patched build), on 48 sites that are 12.3 Å thick, in a cell of 7.51 × 7.51 Å at 60°, with about 12.5 Å of vacuum once they're apart. The learned potential PET-MAD ranked the plane's cuts, of which r²SCAN's lowest was taken, and searched the clean faces for a reconstruction in this cell. It then relaxed the guest from the faces' outermost Co sites, and from each sort of Co site in the crystal, in 22 relaxations. r²SCAN relaxed the lowest forms, and every value and structure here is DFT's. In the crystal the plane's lattice was held, and the cell's lean and height relaxed on the coarser mesh, so the traction at no opening isn't quite zero. The search held that lean, so it may have missed a lower form that needs a slide. Moments were tried with the guest in the crystal and on a face. In the guest's relaxations, the host's own atoms were given moments only on a face whose clean form has some. Proposed forms in which a layer peels off were left out, since in a metastable crystal they begin another phase. So were clean faces on which the search's heat or hard shakes had put an atom on another element's site, or sunk one metal below another, which takes diffusion. The slab's middle, with 16 of its atoms, was held as in the crystal. The rest was relaxed on 12 k-points, and the energy is on 36 k-points, with Methfessel–Paxton smearing of 0.2 eV and, where its faces differ, a dipole correction. A relaxation had that only if the slab has a gap and its two vacuum levels differ by over 1 eV. The closed cell has the same points in the plane, and its cut was opened by lengthening its third vector, with fewer points along that as it opens, which can move the curve's tail by up to 3% of the work. All values are from plane waves to 600 eV and the PAW datasets Co_sv_GW, Si and W_sv_GW. Stresses were corrected for the basis's Pulay stress. Moments, parallel on each face, were tried on any d elements among the atoms that lose bonds. A magnetic state is given if it's over 4 meV lower, so where moments are just setting in, a traction can be too high by a few per cent of the peak. PBEsol, RPBE and r²SCAN+rVV10 repeated the key energies, and the traction at r²SCAN's peak, as single points on its structures, strained to their own lattices, but for r²SCAN+rVV10, which is on r²SCAN's. The other functionals had the starting moments of r²SCAN's magnetic states, and tried no others. Bader's charges are from critic2. Neighbours are listed out to 2.81 Å, or to 1.22 times the nearest one's distance if that is more, and gaps are those on the k-mesh. There is no spin–orbit coupling, zero-point motion or temperature.", "known_errors": "Values of this sort haven't been checked against measurements. In a few tests, a finer k-mesh, a thicker slab or single points in a second code, our DFT code, moved a guest's change in the relaxed work by about 0.01 eV, or under 1% of its cell's work. A harder search of 9 random cases moved none by over 0.01 eV. Those forms are included, but a face, or a guest on a site, may have a lower one too. The changes in the rigid work and the traction depend far more on the guest's form, and on how it lies to the cut: with N in AlN, two equally low forms give the first as 0.0 and −1.0 eV. ", "agreement_on_that_change": "The methods agree on the sign. They span 0.19 eV, or 25% of their mean size.", "change_in_the_rigid_work_eV_per_guest": {"r2SCAN": -0.33, "PBEsol": -0.25, "RPBE": -0.19, "r2SCAN+rVV10": -0.3}, "change_in_the_peak_traction_percent": {"r2SCAN": -4.6, "PBEsol": -2.9, "RPBE": -2.2, "r2SCAN+rVV10": -4.7}, "agreement_on_the_traction's_change": "The methods agree on the sign. They span 2.5 percentage points, or 69% of their mean size.", "relaxed_work_of_separation_J_per_m2": {"with_guests": {"r2SCAN": 3.08, "PBEsol": 3.17, "RPBE": 2.42, "r2SCAN+rVV10": 3.57}, "clean": {"r2SCAN": 3.36, "PBEsol": 3.42, "RPBE": 2.63, "r2SCAN+rVV10": 3.84}}, "peak_traction_GPa": {"with_guests": {"r2SCAN": 29.3, "PBEsol": 28.3, "RPBE": 24.6, "r2SCAN+rVV10": 30.3}, "clean": {"r2SCAN": 30.7, "PBEsol": 29.2, "RPBE": 25.2, "r2SCAN+rVV10": 31.8}}, "cut": {"bonds_broken_in_the_cell": "8 Co–Si of 2.30 Å, 12 Si–Si of 2.66 Å", "outermost_atoms": "4 Si on both faces", "gap_between_its_atomic_planes_ang": 1.53}, "perfect_crystal_r2SCAN": {"space_group": "Fm-3m (225)", "conventional_cell_to_which_the_indices_refer": {"a_ang": 5.313}, "atoms": [{"element": "Si", "neighbours_ang": "4 Co at 2.300, 6 Si at 2.656", "bader_charge_e": 0.61}, {"element": "Co", "neighbours_ang": "8 Si at 2.300", "bader_charge_e": -1.22}]}, "guest_in_the_crystal_r2SCAN": {"distance_from_the_cut's_middle_ang": 1.25, "neighbours_ang": "1 Si at 2.418, 1 Si at 2.433, 1 Si at 2.457, 1 Si at 2.527, 1 Si at 2.542, 2 Si at 2.559, 1 Si at 2.642", "bader_charge_e": -0.14, "expansion_along_the_normal_ang": 0.11, "slide_of_the_two_halves_past_each_other_ang": 0.25, "starts_on_the_coarser_mesh": [{"start": "one of the search's", "energy_eV": 0.84, "distance_from_the_cut's_middle_ang": 1.62, "neighbours_ang": "6 Si at 2.479, 2 Si at 2.499"}, {"start": "one of the search's", "ended": "as the one given"}], "structure": {"cell_ang": [[7.513, 0.0, 0.0], [3.757, 6.507, 0.0], [-4.002, -2.116, 12.384]], "atoms_ang": ["Si -0.286 0.101 1.125", "Co 1.679 1.132 1.409", "Si -2.002 -1.109 2.384", "Si 1.746 1.124 3.823", "Co 3.608 2.222 4.592", "Si -0.099 0.022 5.406", "Si 3.633 2.206 6.917", "Co 5.478 3.350 7.704", "Si 1.803 1.021 8.476", "Si 5.378 3.467 9.986", "Si 3.622 2.185 11.584", "Si 1.835 3.353 0.742", "Co 3.732 4.415 1.414", "Si -0.160 2.209 2.409", "Si 3.670 4.378 3.822", "Co 5.540 5.470 4.591", "Si 1.752 3.266 5.449", "Si 5.556 5.485 6.899", "Co 7.465 6.545 7.689", "Si 3.576 4.370 8.480", "Si 7.618 6.603 9.938", "Co 9.408 7.875 10.770", "Si 5.235 5.312 11.794", "Si 3.612 -0.011 0.817", "Co 5.381 1.104 1.724", "Si 1.828 -1.055 2.318", "Si 5.513 1.109 3.977", "Co 7.401 2.198 4.662", "Si 3.658 0.035 5.391", "Si 7.364 2.207 6.947", "Co 9.243 3.219 7.768", "Si 5.565 1.185 8.446", "Si 9.297 2.991 10.003", "Co 10.897 4.356 10.848", "Si 7.639 1.938 11.547", "Si 5.626 3.176 0.829", "Co 7.446 4.324 1.525", "Si 3.549 2.250 2.311", "Si 7.407 4.358 3.880", "Co 9.304 5.415 4.647", "Si 5.508 3.301 5.396", "Si 9.292 5.398 6.942", "Co 11.159 6.525 7.706", "Si 7.379 4.383 8.508", "Si 11.180 6.507 9.979", "Co 13.197 7.297 10.847", "Si 9.379 5.820 11.579", "W 7.483 4.357 11.147"]}}, "guest_on_a_face_r2SCAN": {"face": "upper", "height_over_the_host's_outermost_atom_ang": -0.54, "neighbours_ang": "3 Si at 2.497, 3 Si at 2.524, 1 Si at 2.552", "bader_charge_e": 0.13, "work_function_eV": {"upper_face": 4.94, "lower_face": 5.21}, "starts_on_the_coarser_mesh": [{"start": "one of the search's", "ended": "as the one given"}], "structure": {"cell_ang": [[7.513, 0.0, 0.0], [3.757, 6.507, 0.0], [0.0, 0.0, 23.2]], "atoms_ang": ["Si 0.000 -0.001 6.376", "Co 1.880 1.083 7.029", "Si -1.879 -1.085 7.789", "Si 1.878 1.082 9.325", "Co 3.757 2.168 10.084", "Si 0.000 -0.001 10.851", "Si 3.757 2.168 12.385", "Co 5.635 3.253 13.151", "Si 1.891 1.027 13.888", "Si 5.433 3.448 15.409", "Si 3.757 2.168 16.826", "Si 1.879 3.254 6.378", "Co 3.756 4.336 7.029", "Si 0.001 2.168 7.789", "Si 3.756 4.338 9.325", "Co 5.635 5.422 10.084", "Si 1.879 3.253 10.851", "Si 5.635 5.422 12.385", "Co 7.514 6.506 13.151", "Si 3.702 4.355 13.888", "Si 7.784 6.583 15.409", "Co 9.590 7.904 16.204", "Si 5.250 5.242 17.069", "Si 3.756 -0.001 6.378", "Co 5.635 1.085 7.029", "Si 1.878 -1.086 7.789", "Si 5.637 1.084 9.325", "Co 7.514 2.168 10.084", "Si 3.757 -0.001 10.851", "Si 7.514 2.168 12.385", "Co 9.392 3.253 13.151", "Si 5.678 1.122 13.888", "Si 9.324 2.980 15.409", "Co 10.899 4.351 16.204", "Si 7.862 1.924 17.069", "Si 5.636 3.252 6.378", "Co 7.514 4.337 7.027", "Si 3.757 2.168 7.784", "Si 7.514 4.337 9.321", "Co 9.392 5.422 10.084", "Si 5.635 3.253 10.851", "Si 9.392 5.422 12.385", "Co 11.270 6.506 13.151", "Si 7.514 4.337 13.976", "Si 11.270 6.506 15.452", "Co 13.322 7.262 16.204", "Si 9.429 5.845 17.069", "W 7.514 4.337 16.529"]}}, "clean_slab_r2SCAN": {"work_function_eV": 5.18, "largest_move_from_the_crystal's_sites_ang": 0.13}, "rigid_opening_with_guests_r2SCAN": {"columns": ["opening_ang", "energy_J_per_m2", "traction_GPa"], "rows": ["0 | 0.0 | 0.08", "0.25 | 0.384 | 25.6", "0.45 | 0.946 | 29.3", "0.65 | 1.508 | 26.5", "0.9 | 2.087 | 20.1", "1.4 | 2.79 | 8.96", "2.2 | 3.179 | 2.68", "apart | 3.375 | –"]}, "rigid_opening_clean_r2SCAN": {"columns": ["opening_ang", "energy_J_per_m2", "traction_GPa"], "rows": ["0 | 0.0 | 0.26", "0.25 | 0.413 | 27.4", "0.45 | 1.008 | 30.7", "0.65 | 1.592 | 27.8", "0.9 | 2.206 | 21.7", "1.4 | 2.965 | 8.74", "2.2 | 3.303 | 2.13", "apart | 3.483 | –"]}, "run_times": ["r²SCAN relaxation of the crystal, in VASP (3 atoms): 308 s on 16 vCPUs (AMD EPYC).", "a search of cuts and their faces on the learned potential PET-MAD (12 atoms): 137 s on 16 vCPUs (AMD EPYC).", "r²SCAN relaxation of a slab, in VASP (12 atoms): 351 s on 16 vCPUs (AMD EPYC).", "r²SCAN trial of moments, in VASP (12 atoms): 298 s on 16 vCPUs (AMD EPYC).", "r²SCAN relaxation of a slab, from a shake, in VASP (12 atoms): 1,042 s on 16 vCPUs (AMD EPYC).", "a search of faces in a wider cell on the learned potential PET-MAD (48 atoms): 254 s on 16 vCPUs (Intel Xeon).", "r²SCAN relaxation of a slab, in VASP, 2 runs (48 atoms): 538 to 1,684 s each on 32 vCPUs (AMD EPYC, Intel Xeon).", "r²SCAN trial of moments, in VASP, 3 runs (48 atoms): 1,519 to 2,597 s each on 32 vCPUs (AMD EPYC, Intel Xeon).", "r²SCAN relaxation of a slab, from a shake, in VASP (48 atoms): 2,928 s on 32 vCPUs (AMD EPYC).", "a search of a guest's sites on the learned potential PET-MAD (48 atoms): 140 s on 16 vCPUs (AMD EPYC).", "r²SCAN single point of the closed cell, in VASP, 3 runs (48 atoms): 535 to 2,518 s each on 32 vCPUs (AMD EPYC, Intel Xeon).", "r²SCAN single point of a slab, in VASP, 4 runs (48 atoms): 1,134 to 9,502 s each on 32 vCPUs (AMD EPYC, Intel Xeon).", "r²SCAN single point of a partly opened cut, in VASP, 12 runs (48 atoms): 600 to 3,616 s each on 32 vCPUs (AMD EPYC, Intel Xeon).", "PBEsol relaxation of the crystal, in VASP (3 atoms): 21 s on 16 vCPUs (AMD EPYC).", "PBEsol single point of the closed cell, in VASP, 2 runs (48 atoms): 426 to 1,697 s each on 32 vCPUs (AMD EPYC, Intel Xeon).", "PBEsol single point of a slab, in VASP, 4 runs (48 atoms): 687 to 2,542 s each on 32 vCPUs (AMD EPYC, Intel Xeon).", "PBEsol single point of a partly opened cut, in VASP, 2 runs (48 atoms): 433 to 2,454 s each on 32 vCPUs (AMD EPYC, Intel Xeon).", "RPBE relaxation of the crystal, in VASP (3 atoms): 29 s on 16 vCPUs (AMD EPYC).", "RPBE single point of the closed cell, in VASP, 2 runs (48 atoms): 679 to 2,847 s each on 32 vCPUs (AMD EPYC).", "RPBE single point of a slab, in VASP, 4 runs (48 atoms): 578 to 1,488 s each on 32 vCPUs (AMD EPYC, Intel Xeon).", "RPBE single point of a partly opened cut, in VASP, 2 runs (48 atoms): 501 to 2,417 s each on 32 vCPUs (AMD EPYC, Intel Xeon).", "r²SCAN+rVV10 single point of the closed cell, in VASP, 2 runs (48 atoms): 1,139 to 3,051 s each on 32 vCPUs (AMD EPYC, Intel Xeon).", "r²SCAN+rVV10 single point of a slab, in VASP, 4 runs (48 atoms): 1,374 to 3,506 s each on 32 vCPUs (AMD EPYC, Intel Xeon).", "r²SCAN+rVV10 single point of a partly opened cut, in VASP, 2 runs (48 atoms): 1,111 to 3,331 s each on 32 vCPUs (AMD EPYC).", "r²SCAN relaxation of the crystal with its guest, in VASP, 2 runs (48 atoms): 1,957 to 3,942 s each on 32 vCPUs (AMD EPYC, Intel Xeon)."]}